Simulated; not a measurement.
{"formula": "KCmTe2", "space_group": "R-3m", "property": "magnetic ordering temperature, exchange couplings and magnons", "method": {"name": "r²SCAN+rVV10 fit to collinear orders' energies, with a classical Monte Carlo", "program": "The DFT code and UppASD 6.0.2", "known_error": "Our tests had too few crystals with such spins to give its error."}, "notes": ["These values belong to the calculated collinear order, which may well not be the real one, and another order would have others.", "The couplings are from the energies of collinear orders, with the relaxed crystal held. 14 runs were made, in cells of up to 16 atoms. The k-meshes have 16 to 49 points.", "The Curie–Weiss temperature is much rougher than an ordering temperature, and can have the wrong sign where couplings compete.", "With the same couplings, quantum spins S would have mean-field and Curie–Weiss temperatures (S + 1)/S times as large as these classical ones.", "The remaining notes are on the crystal's structure and ground state.", "Nearly all the compounds of Cm from which the hull is built are copies of like elements' compounds, so a missing competing phase is likelier than usual.", "The gap in r²SCAN+rVV10 is typically 20 to 30% too narrow, by our tests.", "With spin–orbit coupling a gap in r²SCAN+rVV10 is usually too narrow, so it needn't be nearer the real one than the gap without.", "r²SCAN+rVV10 can choose the wrong magnetic order, or give one to a crystal that really has none."], "caution": "Some of these results are doubtful; see the notes after them.", "structure": {"cell": {"a": 4.539, "c": 24.292}, "sites": [["K", "3a", 0, 0, 0], ["Cm", "3b", 0, 0, 0.5], ["Te", "6c", 0, 0, 0.2384]], "relaxed_in": "r²SCAN+rVV10", "starting_structure": "a guess, made by putting other elements into another crystal's structure, with its cell estimated from like compounds, by learned potentials and a fit to DFT's volumes"}, "values": {"neel_temperature_K": null}, "ground_state": {"method": "r²SCAN+rVV10", "program": "dft", "energy_above_hull_meV_per_atom": 0, "magnetic_order": "antiferromagnetic"}, "notes_on_the_results": {"notes": ["Because of the f moments of Cm, none of the figures below is given as a value.", "They are fitted to E = −Σ J e·e over pairs of unit vectors, so a positive J favours parallel spins. There are 4 couplings, out to 9.1 Å, which take in those of longer bonds. Of the couplings, 2 are too small to tell from none, and taken as none. The fit misses the energies by 0.06 meV per spin, where those energies span 4.4 meV per spin. So large a misfit could hide weak couplings that matter, so the results are rough. The spins are Cm 7.0 μB, by the orders' net moments. Spin–orbit coupling is left out, and the functional describes the f moments of Cm badly, so what follows may be far from the truth.", "The chief couplings in meV, each with the first atom's number of such neighbours and how their spins lie: Cm–Cm −1.05 (6 at 4.54 Å, 67% opposed), −0.05 (6 at 9.08 Å, parallel).", "All of one atom's couplings add up to: Cm +1.82 meV. In such a sum each counts as positive where it favours this order. In the model, parallel spins lie 4.2 meV per spin above this order, with the structure held.", "Cooled in UppASD, the model ends in a spiral or canted state, 0.73 meV per spin below this order. That gain is 44.5% of the cooled state's energy. In that state the Cm–Cm pairs at 4.54 Å that are parallel in this order have a mean cosine of −0.50, and the Cm–Cm pairs at 4.54 Å that are opposed in this order have a mean cosine of −0.50.", "In a classical Monte Carlo (UppASD) the cooled state orders at 4.3 K, against 13 K in mean field. That state isn't the collinear order that was calculated. In one direction its order has next to no stiffness, since its layers or chains are hardly coupled or since couplings cancel, and a lone layer or chain of such spins never quite orders. So the Monte Carlo's figure is only an estimate: the temperature at which the order spreads across the finite sample that was simulated, or across one of its layers. Whether and where the real crystal orders would depend on its anisotropy and on quantum fluctuations, which are left out. The Curie–Weiss temperature is −25 K for these classical spins."]}, "run_times": {"this_property": ["r²SCAN+rVV10 single point, 8 runs (spin-polarised): from 32 s (8 atoms, 32 k-points) to 3.5 min (16 atoms, 16 k-points) on 4 vCPUs (Intel Xeon), summing to 12 min.", "r²SCAN+rVV10 single point, 6 runs (16 atoms, spin-polarised): from 34 s (20 k-points) to 66 s (24 k-points) on 16 vCPUs (Intel Xeon), summing to 4.8 min.", "UppASD, classical Heisenberg Monte Carlo temperature scan with the model's ground state (2 spins and 12 couplings per cell, supercells of some thousands of spins): 46 s on 16 vCPUs (AMD EPYC).", "Together these used 2.3 vCPU-hours."]}}